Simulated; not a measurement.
{"reaction": "MoHCp(CO)3 + OH → MoCp(CO)3 + H2O", "what": "Abstraction in the gas: OH takes H from Mo.", "abbreviations": {"Cp": "cyclopentadienyl, C5H5"}, "about": "One reaction of two uncharged molecules in the gas. The first is a precursor for atomic layer or chemical vapour deposition, a fragment of one or the product of its earlier exchanges, and the other a co-reactant, etchant, by-product or radical that it may meet. Such reactions run where doses overlap, and are only analogues of those on a surface. The reaction was listed by rule, so the same pair may react faster in another way, and its molecules may never have been made. Each is taken as a monomer, though some, such as BH3 and many of Al's, dimerise. Formulas show which atoms are joined, and no multiple bonds.", "method": {"program": "PySCF 2.15.1, in Gaussian basis sets with density fitting. Elements beyond Kr have scalar-relativistic core potentials, and lighter ones no relativity.", "search": "The learned potential OrbMol-v2 searched each molecule's shapes, conformers and spins. It sought the path from random guesses with the bonds half made, and by drawing the free molecules together, and followed each saddle down on both sides. Isomers of one complex are taken to interconvert freely.", "structures": "The lowest few forms of each molecule and the lowest path's saddles were relaxed in ωB97X-D3(BJ), in def2-TZVP with def2-SVP on C and H. So were that path's intermediates, and the reactants' complex and the deepest one where the potential binds them by over 34 kJ/mol, in one whole spin. That functional also gave the harmonic vibrations (by finite differences), the dipoles, the Mayer bond orders and the Hirshfeld charges, whose free atoms are spherical, spin-restricted Hartree–Fock ones.", "energies": "Single points on those structures in def2-TZVPD, with no counterpoise correction. ωB97M-V is the main method, and each molecule has the spin that is lowest in it. Open shells are unrestricted, and so is a singlet saddle, pair's complex or molecule with a partly filled d shell, where ωB97X-D3(BJ) finds that lower. Those states were tested for stability only in that functional, from which the others start. The d⁰ molecules of Cr, Ru and Os were tested too, unless a doubt says otherwise, but are taken as open shells only where all four functionals prefer that by 8 kJ/mol or more, since exact exchange favours it. Other singlet molecules are restricted and untested. r²SCAN has no exact exchange, and usually puts barriers too low. Spin–orbit coupling is left out, but for the levels of free O, OH and halogen atoms, which are from separate first-order PBE0 runs in our DFT code.", "thermal_terms": "Ideal gases at 1 bar, of rigid rotors with unscaled harmonic vibrations, each in one conformer. The entropy of modes under about 100 cm⁻¹ is damped by Grimme's formula. All the methods share these terms.", "rates": "Transition-state theory from the free reactants over each saddle, with Eckart's tunnelling. That is in series with their meeting, as hard spheres 5 Å across, and with the products' parting, by detailed balance with such a meeting (or for a single product, with its falling apart at kT/h). They're forward rates, in the limit of high pressure, with any complex in a steady state. An error of 10 kJ/mol changes one eightfold at 300 °C. The shared entropies' error can be tenfold too, and isn't in the spread."}, "known_errors": ["Against measurements on small molecules, ωB97M-V missed three of our five marks. Its reaction enthalpies are off by 7 kJ/mol on average (8%) in 27 cases with no transition metal, which passed, and by 20 (24%) in 14 with one, which missed. Its 16 rates of abstraction are off threefold on average, which passed. Its 12 other rates are off twentyfold, and their changes between like cases by 106%, which missed. The worst are its only two of transition metals: Ti(NMe2)4 with NH3 is ten million times too slow, for no known reason, and Fe(CO)4 with H2, which changes spin, 20,000 times too fast. Its 20 activation energies are off by 7 kJ/mol (42%), which missed. In that order CCSD(T), which lacks that Ti case, is off by 6%, 16%, elevenfold, eightfold and 21%. Four more cases have no calculated rate. Nearly all the rates are of silanes and germanes, and none is of Mo, W, Ru, Rh or Ir, nor of an exchange between centres, a silylation, an addition to an oxo or a transfer of O.", "In 47 random cases with a rate, most of them small, a separate search from other random starts gave one over ten times higher in 1 (2%), by 300,000 times, and over ten times lower in 2.", "DFT refines only the potential's lowest saddle for a stage, unless that fails. "], "molecules": {"MoHCp(CO)3": {"spin": "singlet", "reacting_bonds": ["Mo–H 1.70 Å, order 0.72"], "charges_e": ["Mo +0.30"], "dipole_D": 3.69, "symmetry_number": 1}, "OH": {"spin": "doublet", "dipole_D": 1.75, "symmetry_number": 1}, "MoCp(CO)3": {"spin": "doublet", "charges_e": ["Mo +0.32"], "dipole_D": 3.56, "symmetry_number": 1}, "H2O": {"spin": "singlet", "reacting_bonds": ["O–H 0.96 Å, order 1.00"], "dipole_D": 2.05, "symmetry_number": 2}}, "reaction_enthalpy_at_298_K_kJ_mol": {"ωB97M-V": -205.6, "PW6B95-D3(BJ)": -205.1, "PBE0-D3(BJ)": -199.9, "r²SCAN-D4": -197.4, "range": "8.2 kJ/mol, 4% of their mean size", "signs": "agree"}, "of_which_zero_point_kJ_mol": 11.7, "reaction_entropy_at_298_K_J_mol_K": 20.4, "ωB97M-V_reaction_free_energy_at_1_bar_kJ_mol": {"100 °C": -213.0, "200 °C": -214.6, "300 °C": -216.0, "400 °C": -217.2}, "paths": [{"whole_spin": "doublet", "tries": 88, "path": "The lowest found. A lower one may exist.", "stages": [{"no_barrier": "On the potential the free reactants can fall together into the products' complex with no barrier. ωB97X-D3(BJ) single points at 17 places on that approach, from +2 to -218 kJ/mol over those molecules in their lowest spins, show none over 4 kJ/mol, though one between two of them wouldn't show, and that functional and basis tend to bind more than ωB97M-V does."}], "lowest_complexes_found": [{"what": "the reactants' complex", "enthalpy_over_the_free_reactants_at_298_K_kJ_mol": {"ωB97M-V": -49.3, "PW6B95-D3(BJ)": -51.2, "PBE0-D3(BJ)": -43.4, "r²SCAN-D4": -63.1, "range": "19.7 kJ/mol, 38% of their mean size", "signs": "agree"}, "entropy_at_298_K_J_mol_K": -119.5, "parting": ["Mo–H 1.70 Å, order 0.73"], "forming": ["O–H 2.77 Å, order 0.00"], "other_bonds_between_the_two": ["Mo–O 2.24 Å, order 0.66"], "charge_on_the_first_reactants_atoms_e": 0.32, "spin_on_them": 0.82}]}], "rates": {"no_saddle": "The methods enter only by the reaction's free energy, so their agreement says nothing of the rate's error.", "°C": [100, 200, 300, 400], "log10_rate_constant_cm3_per_molecule_and_s": {"hard spheres": [-9.3, -9.2, -9.2, -9.1]}, "ωB97M-V_log10_chance_per_collision": [0.0, 0.0, 0.0, 0.0], "ωB97M-V_limited_at_300_°C_by": "the reactants' meeting, so this is only a ceiling, and the need to line up can make the real rate far lower"}, "run_times": ["search over shapes, conformers and spins, with the learned potential OrbMol-v2, 4 runs (2 to 18 atoms): 9 to 160 s each on 4 vCPUs (AMD EPYC, Intel Xeon).", "ωB97X-D3(BJ) relaxations and vibrations, and single points in four functionals, in PySCF, 2 runs (17 to 18 atoms): 2,907 to 3,299 s each on 8 vCPUs (AMD EPYC).", "ωB97X-D3(BJ) relaxations and vibrations, and single points in four functionals, in PySCF, 2 runs (2 to 3 atoms): 7 to 18 s each on 4 vCPUs (AMD EPYC).", "search for a reaction's path, with the learned potential OrbMol-v2 (20 atoms): 1,096 s on 16 vCPUs (AMD EPYC).", "ωB97X-D3(BJ) single points along a path, in PySCF (20 atoms): 1,974 s on 16 vCPUs (AMD EPYC).", "ωB97X-D3(BJ) relaxation of a complex, its vibrations, and single points in four functionals, in PySCF (20 atoms): 4,217 s on 16 vCPUs (AMD EPYC)."]}